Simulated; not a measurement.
{"material": "Pnma PdSi(011) on P-4m2 Si₃Ge(110) [diamond structure (100)]", "family": "metals on semiconductors and insulators", "design": {"substrate": "Si3Ge", "film": "PdSi", "fit": 1}, "method": "One abrupt interface between two stoichiometric slabs in vacuum, at 0 K, with the film strained to the substrate. Indices are on the axes of each space group's standard setting. Each crystal was relaxed beforehand in r²SCAN+rVV10 in VASP. The learned potential PET-MAD ranked its faces and endings, and with D3 chose the arrangement, and but for magnetic metals and some other magnets set the film's thinning and inner displacements and each slab's far face, which DFT holds as they are. r²SCAN+rVV10 in our DFT code (PAW, 480 eV, dipole correction) relaxed up to 6 Å on each side of the interface, and the same atoms of each slab alone, for up to three pairs of endings. The values are those of the pair with the highest work of separation less the cost of its two cuts, which is the potential's less what the bare slabs gain in DFT. Band edges are those of the unstrained bulk crystals in HSE06, plus any spin–orbit shift from r²SCAN in VASP, lined up by the atoms' potentials in each slab's middle, and followed to the interface along any field there.", "check_against_measurements": {"summary": "The barriers were compared with published measurements on 249 pairs, whatever face was measured and with a pair's two barriers related by its measured gap, and were 0.45 eV off for electrons and 0.53 for holes (root mean square), with the largest misses on wide gaps. Their differences between two substrates under one metal beat predicting none, though for electrons only narrowly without the gaps of over 5 eV, but those between two metals on one substrate didn't: they were 0.44 eV off against 0.38, though 70% of those measured at 0.2 eV or more had the right sign. The works were compared with those of 62 pairs, mostly from liquid drops on ceramics or glass and then raised by 28% (the median by which the solid metals' calculated surface energies exceed their liquids' measured surface tensions), and were 0.76 J/m² too high on average, most of all on nitrides, SiC and diamond, and their differences were worse than predicting none (1.04 against 0.54 J/m²). The dipole is unchecked. Where two metals' barriers were calculated to differ by 0.65 eV or more, the measured difference was typically a third of that, so a ranking of metals is the calculation's, and may not hold in real contacts. The 25 electron barriers that were calculated at 0.6 eV or less, with 1.5 eV or more for holes, were 0.5 eV too low on average. About a fifth of the library was added after this comparison: most of its magnets, ordered alloys and semimetals, every crystal of over 24 atoms, and those with Pr, Nd or a noble gas. Eleven electron barriers with those metals, seven of them Cr's, were then 0.77 eV off, or 0.43 without Cr on BN, which was 2.2 eV too low. Three more were stopped unfinished.", "properties": {"electron barrier": {"bar": "missed, with an error in a change of substrate of 0.63 eV, against a bar of 0.40 and 1.31 for predicting no change", "least_change_taken_as_resolved": "0.65 eV"}, "hole barrier": {"bar": "missed, with an error in a change of substrate of 0.80 eV, against a bar of 0.40 and 1.71 for predicting no change", "least_change_taken_as_resolved": "0.8 eV"}}, "failed": {"a barrier's change between two metals on one substrate": "an error of 0.44 eV, against a bar of 0.40 and 0.38 for predicting no change", "work of separation": "an error in a change of 1.04 J/m², against a bar of 0.45 and 0.54 for predicting no change"}}, "known_limit": "Against measurements of liquid metals on crystals with a gap, this method's works of separation did worse than predicting no change. They are those of ideal, clean faces, and can be many times the measured ones, above all on diamond, SiC and nitrides.", "warnings": ["Under this face, Si₃Ge's ordered cell has planes with unlike shares of Si and Ge, where a random alloy's are alike. So its bare levels and the values belong to this ordering and ending, and needn't be the alloy's.", "Si₃Ge is a small ordered cell, which stands for a crystal whose mixed atoms are usually disordered. Its gap and band edges may differ from a random one's by a few tenths of an eV.", "Nothing tests how far the two crystals would react in time, or whether this interface could be grown. Other faces, endings or oxygen contents can give very different values."], "caution": "Some of these results are doubtful; see the notes after them.", "substrate": {"formula": "Si3Ge", "space_group": "P-4m2", "lattice_lengths_A": [3.868, 3.868, 5.496], "face": "(110)", "cells_in_the_ending": 1, "outer_planes_before_relaxing": "Si, SiGe at 1.4 Å, Si₂ at 2.7 Å (the cut goes through a plane of Si₂, and leaves it partly filled, with Si)", "on_the_relaxed_bare_face": "each element's outermost atom lies at a depth of 0.0 Å for Ge and 0.6 Å for Si", "hse06_gap_eV": 0.82, "r2scan_rvv10_gap_without_spin_orbit_coupling_eV": 0.47, "spin_orbit_coupling_included": true, "bare_ionisation_energy_eV": 4.98, "bare_electron_affinity_eV": 4.16}, "film": {"formula": "PdSi", "space_group": "Pnma", "lattice_lengths_A": [5.599, 3.411, 6.148], "face": "(011)", "cells_in_the_ending": 1, "outer_planes_before_relaxing": "Si₂, Pd₂ at 0.8 Å, Pd₂ at 1.1 Å, Si₂ at 1.9 Å", "on_the_relaxed_bare_face": "each element's outermost atom lies at a depth of 0.0 Å for Si and 0.8 Å for Pd", "note": "The lattice lengths are the unstrained crystal's, and the bare levels the strained film's.", "bare_work_function_eV": 4.84}, "fit": "3 cells of PdSi(011) on 4 of Si₃Ge(110), with [100] along [001], in 120.3 Å² and 256 atoms; the film is strained by +3.7% and −1.8% in the plane and −0.8% along its normal", "values": {"electron_barrier_eV": 0.54, "hole_barrier_eV": 0.29, "work_of_separation_J_per_m2": 1.95, "shortest_distance_across_A": 2.35, "interface_dipole_eV": 0.15}, "standard_errors": {}, "definitions": {"electron_barrier_eV": "The substrate's conduction edge less the Fermi level.", "hole_barrier_eV": "The Fermi level less the substrate's valence edge.", "work_of_separation_J_per_m2": "The energy to part the interface into two relaxed slabs, with the film still strained.", "shortest_distance_across_A": "The shortest distance between an atom of the substrate and one of the film.", "interface_dipole_eV": "How far joining raises the film's levels against the substrate's, from where a common vacuum level puts them."}, "search": ["the learned potential PET-MAD, with D3's dispersion, relaxed 32 placings, and has a work of separation of 1.96 J/m² for this one", "Si₃Ge ends, before relaxing and in one cell of its face, in Si, SiGe at 1.4 Å, Si₂ at 2.7 Å (the cut goes through a plane of Si₂, and leaves it partly filled, with Si)", "PdSi ends, before relaxing and in one cell of its face, in Si₂, Pd₂ at 0.8 Å, Pd₂ at 1.1 Å, Si₂ at 1.9 Å", "Si₃Ge's indices are on its ordered cell's axes, and its (110) is the (100) face of its parent diamond structure", "the far face of Si₃Ge, away from the interface, is capped with hydrogen, which the count of atoms includes"], "other_endings": [], "bonding": "shortest distance across 2.35 Å (Si–Si, the film's atom first); contacts within 1.17 times their covalent radii and 0.7 Å of both atoms' shortest: Si–Si 5.0 per nm² at 2.35–2.48 Å, Pd–Si 6.7 per nm² at 2.40–2.70 Å, Si–Ge 3.3 per nm² at 2.40–2.48 Å", "structure": {"cell_A": [[0.0, 5.496, 0.0], [-21.881, 0.0, 0.0], [0.0, 0.0, 50.4]], "symbols": "Si Ge Si Si Si Ge Si Si Si Ge Si Si Si Ge Si Si Si Ge Si Si Si Ge Si Si Si Ge Si Si Si Ge Si Si Si Ge Si Si H H H H Si Ge Si Si Si Ge Si Si Si Ge Si Si Si Ge Si Si Si Ge Si Si Si Ge Si Si Si Ge Si Si Si Ge Si Si Si Ge Si Si H H H H Si Ge Si Si Si Ge Si Si Si Ge Si Si Si Ge Si Si Si Ge Si Si Si Ge Si Si Si Ge Si Si Si Ge Si Si Si Ge Si Si H H H H Si Ge Si Si Si Ge Si Si Si Ge Si Si Si Ge Si Si Si Ge Si Si Si Ge Si Si Si Ge Si Si Si Ge Si Si Si Ge Si Si H H H H Si Si Pd Pd Pd Pd Si Si Si Si Pd Pd Pd Pd Si Si Si Si Pd Pd Pd Pd Si Si Si Si Pd Pd Pd Pd Si Si Si Si Pd Pd Pd Pd Si Si Si Si Pd Pd Pd Pd Si Si Si Si Pd Pd Pd Pd Si Si Si Si Pd Pd Pd Pd Si Si Si Si Pd Pd Pd Pd Si Si Si Si Pd Pd Pd Pd Si Si Si Si Pd Pd Pd Pd Si Si Si Si Pd Pd Pd Pd Si Si", "substrate_atoms": 160, "positions_from_the_learned_potential_A": [[-12.37, 1.4, 7.77], [-16.48, 0.07, 9.13], [-13.64, 2.71, 9.19], [-15.06, 1.4, 10.51], [-12.29, 4.1, 10.51], [-13.68, 5.49, 11.87], [-16.4, 2.76, 11.89], [-12.31, 1.41, 13.24], [-15.04, 4.09, 13.25], [-16.41, 0.0, 14.62], [-13.68, 2.75, 14.62], [-15.04, 1.4, 15.98], [-12.31, 4.09, 15.98], [-13.68, 0.0, 17.35], [-16.41, 2.75, 17.35], [-12.31, 1.4, 18.72], [-15.04, 4.09, 18.72], [-16.41, 0.0, 20.09], [-13.68, 2.75, 20.09], [-15.04, 1.4, 21.45], [-12.31, 4.09, 21.45], [-13.68, 0.0, 22.82], [-16.41, 2.75, 22.82], [-12.31, 1.4, 24.19], [-15.04, 4.09, 24.19], [-16.41, 0.0, 25.56], [-13.68, 2.75, 25.56], [-15.06, 1.42, 26.92], [-12.3, 4.09, 26.93], [-13.68, 0.0, 28.28], [-16.46, 2.78, 28.24], [-12.39, 1.43, 29.69], [-15.09, 4.09, 29.61], [-16.27, 0.1, 31.03], [-13.9, 2.68, 31.01], [-12.72, 4.25, 32.17], [-13.23, 0.55, 6.91], [-11.51, 2.25, 6.9], [-15.64, 4.77, 8.15], [-14.45, 3.56, 8.29], [-6.9, 1.4, 7.77], [-11.01, 0.07, 9.13], [-8.16, 2.71, 9.19], [-9.59, 1.4, 10.51], [-6.82, 4.1, 10.51], [-8.21, 5.49, 11.87], [-10.93, 2.76, 11.89], [-6.84, 1.41, 13.24], [-9.57, 4.09, 13.25], [-10.94, 0.0, 14.62], [-8.21, 2.75, 14.62], [-9.57, 1.4, 15.98], [-6.84, 4.09, 15.98], [-8.21, 0.0, 17.35], [-10.94, 2.75, 17.35], [-6.84, 1.4, 18.72], [-9.57, 4.09, 18.72], [-10.94, 0.0, 20.09], [-8.21, 2.75, 20.09], [-9.57, 1.4, 21.45], [-6.84, 4.09, 21.45], [-8.21, 0.0, 22.82], [-10.94, 2.75, 22.82], [-6.84, 1.4, 24.19], [-9.57, 4.09, 24.19], [-10.94, 0.0, 25.56], [-8.21, 2.75, 25.56], [-9.58, 1.41, 26.97], [-6.85, 4.1, 26.93], [-8.19, 5.48, 28.37], [-10.95, 2.76, 28.35], [-6.72, 1.42, 29.66], [-9.55, 4.05, 29.81], [-11.05, 0.0, 31.06], [-7.98, 2.78, 31.09], [-6.48, 4.14, 32.24], [-7.76, 0.55, 6.91], [-6.04, 2.25, 6.9], [-10.17, 4.77, 8.15], [-8.98, 3.56, 8.29], [-1.43, 1.4, 7.77], [-5.54, 0.07, 9.13], [-2.69, 2.71, 9.19], [-4.12, 1.4, 10.51], [-1.34, 4.1, 10.51], [-2.74, 5.49, 11.87], [-5.46, 2.76, 11.89], [-1.37, 1.41, 13.24], [-4.1, 4.09, 13.25], [-5.47, 0.0, 14.62], [-2.74, 2.75, 14.62], [-4.1, 1.4, 15.98], [-1.37, 4.09, 15.98], [-2.74, 0.0, 17.35], [-5.47, 2.75, 17.35], [-1.37, 1.4, 18.72], [-4.1, 4.09, 18.72], [-5.47, 0.0, 20.09], [-2.74, 2.75, 20.09], [-4.1, 1.4, 21.45], [-1.37, 4.09, 21.45], [-2.74, 0.0, 22.82], [-5.47, 2.75, 22.82], [-1.37, 1.4, 24.19], [-4.1, 4.09, 24.19], [-5.47, 0.0, 25.56], [-2.74, 2.75, 25.56], [-4.1, 1.4, 26.89], [-1.33, 4.04, 26.89], [-2.71, 5.44, 28.18], [-5.45, 2.75, 28.23], [-1.38, 1.31, 29.55], [-4.07, 4.07, 29.54], [-5.2, 0.1, 30.97], [-2.82, 2.61, 30.83], [-1.34, 3.72, 32.17], [-2.29, 0.55, 6.91], [-0.57, 2.25, 6.9], [-4.7, 4.77, 8.15], [-3.51, 3.56, 8.29], [-17.84, 1.4, 7.77], [-0.07, 0.07, 9.13], [-19.11, 2.71, 9.19], [-20.53, 1.4, 10.51], [-17.76, 4.1, 10.51], [-19.15, 5.49, 11.87], [-21.87, 2.76, 11.89], [-17.78, 1.41, 13.24], [-20.51, 4.09, 13.25], [0.0, 0.0, 14.62], [-19.15, 2.75, 14.62], [-20.51, 1.4, 15.98], [-17.78, 4.09, 15.98], [-19.15, 0.0, 17.35], [0.0, 2.75, 17.35], [-17.78, 1.4, 18.72], [-20.51, 4.09, 18.72], [0.0, 0.0, 20.09], [-19.15, 2.75, 20.09], [-20.51, 1.4, 21.45], [-17.78, 4.09, 21.45], [-19.15, 0.0, 22.82], [0.0, 2.75, 22.82], [-17.78, 1.4, 24.19], [-20.51, 4.09, 24.19], [0.0, 0.0, 25.56], [-19.15, 2.75, 25.56], [-20.49, 1.39, 26.95], [-17.81, 4.12, 26.92], [-19.13, 5.48, 28.39], [-21.86, 2.74, 28.31], [-17.75, 1.47, 29.71], [-20.51, 4.05, 29.78], [-0.08, 0.0, 31.09], [-19.17, 2.67, 31.18], [-17.92, 4.35, 32.19], [-18.7, 0.55, 6.91], [-16.98, 2.25, 6.9], [-21.11, 4.77, 8.15], [-19.92, 3.56, 8.29], [-17.61, 3.65, 43.49], [-21.26, 4.52, 43.5], [-19.81, 2.71, 42.78], [-1.57, 5.46, 42.78], [-0.85, 2.77, 42.51], [-19.09, 5.4, 42.51], [-17.61, 1.73, 41.93], [-21.25, 0.94, 41.93], [-19.12, 3.68, 40.71], [-0.89, 4.49, 40.71], [-21.32, 2.68, 39.97], [-17.67, 5.5, 39.98], [-2.4, 2.73, 39.68], [-20.64, 5.44, 39.67], [-19.17, 1.76, 38.93], [-0.94, 0.92, 38.93], [-20.78, 3.67, 37.81], [-17.12, 4.5, 37.8], [-1.12, 2.71, 37.04], [-19.31, 5.49, 37.09], [-18.62, 2.74, 36.71], [-0.41, 5.45, 36.78], [-20.83, 1.78, 36.06], [-17.18, 0.92, 35.99], [-0.41, 3.74, 34.88], [-18.65, 4.51, 34.87], [-17.19, 2.62, 33.99], [-20.83, 0.06, 34.32], [-20.14, 2.75, 33.96], [-1.98, 0.03, 33.77], [-0.26, 1.71, 32.92], [-18.94, 0.88, 32.95], [-3.02, 3.65, 43.49], [-6.67, 4.52, 43.5], [-5.22, 2.71, 42.78], [-8.87, 5.46, 42.78], [-8.15, 2.77, 42.51], [-4.5, 5.4, 42.51], [-3.02, 1.73, 41.93], [-6.66, 0.94, 41.93], [-4.54, 3.68, 40.71], [-8.18, 4.49, 40.71], [-6.73, 2.68, 39.97], [-3.08, 5.5, 39.98], [-9.69, 2.73, 39.68], [-6.05, 5.44, 39.67], [-4.58, 1.76, 38.93], [-8.23, 0.92, 38.93], [-6.16, 3.67, 37.82], [-2.56, 4.52, 37.8], [-8.37, 2.68, 37.13], [-4.73, 5.49, 37.05], [-4.06, 2.75, 36.74], [-7.68, 5.41, 36.81], [-6.22, 1.75, 36.05], [-2.6, 0.93, 35.98], [-7.67, 3.58, 34.91], [-4.07, 4.58, 34.78], [-2.56, 2.76, 34.3], [-6.32, 5.45, 34.27], [-5.49, 2.68, 33.88], [-9.12, 5.39, 34.1], [-7.84, 1.74, 33.21], [-3.88, 1.38, 32.55], [-10.32, 3.65, 43.49], [-13.97, 4.52, 43.5], [-12.52, 2.71, 42.78], [-16.16, 5.46, 42.78], [-15.44, 2.77, 42.51], [-11.79, 5.4, 42.51], [-10.31, 1.73, 41.93], [-13.96, 0.94, 41.93], [-11.83, 3.68, 40.71], [-15.47, 4.49, 40.71], [-14.02, 2.68, 39.97], [-10.38, 5.5, 39.98], [-16.99, 2.73, 39.68], [-13.34, 5.44, 39.67], [-11.87, 1.76, 38.93], [-15.52, 0.92, 38.93], [-13.51, 3.67, 37.81], [-9.85, 4.49, 37.83], [-15.69, 2.67, 37.03], [-12.05, 5.47, 37.05], [-11.37, 2.73, 36.79], [-15.0, 5.41, 36.69], [-13.56, 1.73, 36.04], [-9.87, 0.91, 36.15], [-15.0, 3.55, 34.75], [-11.34, 4.5, 34.86], [-9.85, 2.63, 34.39], [-13.55, 5.47, 34.06], [-12.69, 2.69, 33.98], [-16.44, 5.38, 33.95], [-15.06, 1.54, 32.76], [-11.2, 0.94, 33.26]], "relaxed_positions_A": [[-12.37, 1.4, 7.77], [-16.48, 0.07, 9.13], [-13.64, 2.71, 9.19], [-15.06, 1.4, 10.51], [-12.29, 4.1, 10.51], [-13.68, 5.49, 11.87], [-16.4, 2.76, 11.89], [-12.31, 1.41, 13.24], [-15.04, 4.09, 13.25], [-16.41, 0.0, 14.62], [-13.68, 2.75, 14.62], [-15.04, 1.4, 15.98], [-12.31, 4.09, 15.98], [-13.68, 0.0, 17.35], [-16.41, 2.75, 17.35], [-12.31, 1.4, 18.72], [-15.04, 4.09, 18.72], [-16.41, 0.0, 20.09], [-13.68, 2.75, 20.09], [-15.04, 1.4, 21.45], [-12.31, 4.09, 21.45], [-13.68, 0.0, 22.82], [-16.41, 2.75, 22.82], [-12.31, 1.4, 24.19], [-15.04, 4.09, 24.19], [-16.41, 0.0, 25.56], [-13.68, 2.75, 25.56], [-15.04, 1.39, 26.91], [-12.29, 4.09, 26.94], [-13.67, -0.02, 28.28], [-16.45, 2.76, 28.2], [-12.39, 1.4, 29.71], [-15.11, 4.08, 29.58], [-16.31, 0.08, 30.95], [-13.94, 2.66, 31.02], [-12.72, 4.21, 32.19], [-13.23, 0.55, 6.91], [-11.51, 2.25, 6.9], [-15.64, 4.77, 8.15], [-14.45, 3.56, 8.29], [-6.9, 1.4, 7.77], [-11.01, 0.07, 9.13], [-8.16, 2.71, 9.19], [-9.59, 1.4, 10.51], [-6.82, 4.1, 10.51], [-8.21, 5.49, 11.87], [-10.93, 2.76, 11.89], [-6.84, 1.41, 13.24], [-9.57, 4.09, 13.25], [-10.94, 0.0, 14.62], [-8.21, 2.75, 14.62], [-9.57, 1.4, 15.98], [-6.84, 4.09, 15.98], [-8.21, 0.0, 17.35], [-10.94, 2.75, 17.35], [-6.84, 1.4, 18.72], [-9.57, 4.09, 18.72], [-10.94, 0.0, 20.09], [-8.21, 2.75, 20.09], [-9.57, 1.4, 21.45], [-6.84, 4.09, 21.45], [-8.21, 0.0, 22.82], [-10.94, 2.75, 22.82], [-6.84, 1.4, 24.19], [-9.57, 4.09, 24.19], [-10.94, 0.0, 25.56], [-8.21, 2.75, 25.56], [-9.57, 1.4, 26.99], [-6.86, 4.11, 26.93], [-8.18, 5.48, 28.4], [-10.96, 2.76, 28.38], [-6.72, 1.43, 29.69], [-9.56, 4.07, 29.82], [-11.05, -0.02, 31.11], [-8.02, 2.79, 31.11], [-6.49, 4.14, 32.22], [-7.76, 0.55, 6.91], [-6.04, 2.25, 6.9], [-10.17, 4.77, 8.15], [-8.98, 3.56, 8.29], [-1.43, 1.4, 7.77], [-5.54, 0.07, 9.13], [-2.69, 2.71, 9.19], [-4.12, 1.4, 10.51], [-1.34, 4.1, 10.51], [-2.74, 5.49, 11.87], [-5.46, 2.76, 11.89], [-1.37, 1.41, 13.24], [-4.1, 4.09, 13.25], [-5.47, 0.0, 14.62], [-2.74, 2.75, 14.62], [-4.1, 1.4, 15.98], [-1.37, 4.09, 15.98], [-2.74, 0.0, 17.35], [-5.47, 2.75, 17.35], [-1.37, 1.4, 18.72], [-4.1, 4.09, 18.72], [-5.47, 0.0, 20.09], [-2.74, 2.75, 20.09], [-4.1, 1.4, 21.45], [-1.37, 4.09, 21.45], [-2.74, 0.0, 22.82], [-5.47, 2.75, 22.82], [-1.37, 1.4, 24.19], [-4.1, 4.09, 24.19], [-5.47, 0.0, 25.56], [-2.74, 2.75, 25.56], [-4.1, 1.4, 26.89], [-1.33, 4.06, 26.89], [-2.71, 5.46, 28.17], [-5.46, 2.76, 28.24], [-1.39, 1.3, 29.58], [-4.05, 4.09, 29.56], [-5.17, 0.11, 30.99], [-2.78, 2.65, 30.89], [-1.24, 3.73, 32.23], [-2.29, 0.55, 6.91], [-0.57, 2.25, 6.9], [-4.7, 4.77, 8.15], [-3.51, 3.56, 8.29], [-17.84, 1.4, 7.77], [-0.07, 0.07, 9.13], [-19.11, 2.71, 9.19], [-20.53, 1.4, 10.51], [-17.76, 4.1, 10.51], [-19.15, 5.49, 11.87], [-21.87, 2.76, 11.89], [-17.78, 1.41, 13.24], [-20.51, 4.09, 13.25], [0.0, 0.0, 14.62], [-19.15, 2.75, 14.62], [-20.51, 1.4, 15.98], [-17.78, 4.09, 15.98], [-19.15, 0.0, 17.35], [0.0, 2.75, 17.35], [-17.78, 1.4, 18.72], [-20.51, 4.09, 18.72], [0.0, 0.0, 20.09], [-19.15, 2.75, 20.09], [-20.51, 1.4, 21.45], [-17.78, 4.09, 21.45], [-19.15, 0.0, 22.82], [0.0, 2.75, 22.82], [-17.78, 1.4, 24.19], [-20.51, 4.09, 24.19], [0.0, 0.0, 25.56], [-19.15, 2.75, 25.56], [-20.5, 1.39, 26.95], [-17.81, 4.12, 26.9], [-19.14, 5.48, 28.35], [-21.88, 2.73, 28.31], [-17.74, 1.46, 29.63], [-20.52, 4.05, 29.72], [-0.04, -0.02, 31.07], [-19.13, 2.69, 31.11], [-17.96, 4.42, 32.2], [-18.7, 0.55, 6.91], [-16.98, 2.25, 6.9], [-21.11, 4.77, 8.15], [-19.92, 3.56, 8.29], [-17.6, 3.66, 43.61], [-21.25, 4.54, 43.61], [-19.8, 2.73, 42.9], [-1.56, 5.47, 42.9], [-0.84, 2.79, 42.62], [-19.08, 5.41, 42.63], [-17.6, 1.75, 42.05], [-21.24, 0.96, 42.04], [-19.11, 3.7, 40.83], [-0.88, 4.51, 40.82], [-21.31, 2.7, 40.09], [-17.66, 5.51, 40.09], [-2.39, 2.74, 39.79], [-20.63, 5.46, 39.79], [-19.16, 1.77, 39.05], [-0.93, 0.93, 39.05], [-20.78, 3.73, 37.9], [-17.11, 4.5, 37.88], [-1.08, 2.72, 37.12], [-19.29, 5.51, 37.14], [-18.61, 2.76, 36.83], [-0.44, 5.47, 36.87], [-20.82, 1.78, 36.14], [-17.16, 0.97, 36.01], [-0.47, 3.78, 34.89], [-18.63, 4.49, 34.9], [-17.18, 2.59, 33.98], [-20.8, 0.08, 34.42], [-20.19, 2.78, 34.07], [-2.01, 0.07, 33.85], [-0.22, 1.63, 32.91], [-19.05, 0.96, 32.88], [-3.01, 3.66, 43.61], [-6.66, 4.54, 43.61], [-5.22, 2.73, 42.9], [-8.86, 5.47, 42.9], [-8.14, 2.79, 42.62], [-4.49, 5.41, 42.63], [-3.01, 1.75, 42.05], [-6.65, 0.96, 42.04], [-4.53, 3.7, 40.83], [-8.17, 4.51, 40.82], [-6.72, 2.7, 40.09], [-3.07, 5.51, 40.09], [-9.68, 2.74, 39.79], [-6.04, 5.46, 39.79], [-4.57, 1.77, 39.05], [-8.22, 0.93, 39.05], [-6.16, 3.71, 37.92], [-2.54, 4.5, 37.91], [-8.31, 2.7, 37.21], [-4.68, 5.51, 37.17], [-4.07, 2.77, 36.86], [-7.69, 5.44, 36.89], [-6.18, 1.73, 36.08], [-2.6, 0.98, 36.03], [-7.68, 3.61, 34.96], [-4.13, 4.61, 34.84], [-2.63, 2.8, 34.36], [-6.38, 5.46, 34.26], [-5.55, 2.71, 33.91], [-9.19, 5.42, 34.19], [-7.87, 1.73, 33.22], [-3.9, 1.44, 32.56], [-10.31, 3.66, 43.61], [-13.96, 4.54, 43.61], [-12.51, 2.73, 42.9], [-16.15, 5.47, 42.9], [-15.43, 2.79, 42.62], [-11.78, 5.41, 42.63], [-10.3, 1.75, 42.05], [-13.95, 0.96, 42.04], [-11.82, 3.7, 40.83], [-15.46, 4.51, 40.82], [-14.01, 2.7, 40.09], [-10.37, 5.51, 40.09], [-16.98, 2.74, 39.79], [-13.33, 5.46, 39.79], [-11.86, 1.77, 39.05], [-15.51, 0.93, 39.05], [-13.51, 3.69, 37.89], [-9.84, 4.47, 37.93], [-15.65, 2.68, 37.11], [-12.0, 5.49, 37.19], [-11.4, 2.76, 36.87], [-14.99, 5.42, 36.81], [-13.55, 1.68, 36.07], [-9.86, 0.98, 36.21], [-14.99, 3.55, 34.78], [-11.37, 4.53, 34.95], [-9.84, 2.66, 34.43], [-13.55, 5.5, 34.04], [-12.67, 2.74, 34.09], [-16.45, 5.32, 34.04], [-15.14, 1.41, 32.65], [-11.23, 0.99, 33.28]], "largest_force_eV_per_A": 0.024}, "notes_on_the_results": {"warnings": ["Alone, the slab of Si₃Ge has states deep in its gap, as a face that isn't fully reconstructed does. Its bare levels, the dipole and the work may therefore be far from a real surface's, and so may the line-up where the crystals hardly bond.", "Alone, the slab of Si₃Ge has rearranged, moving an atom of Si by 2.1 Å. Its bare levels are that slab's, and the work is measured against it."]}, "run_times": ["structure search with the learned potential PET-MAD and D3 (256 atoms): 584 s on 16 vCPUs (AMD EPYC).", "r²SCAN+rVV10 potentials and edges of a bulk crystal in our DFT code (4 atoms): 4 s on 16 vCPUs (AMD EPYC).", "HSE06 band edges of a bulk crystal in our DFT code (4 atoms): 7 s on 16 vCPUs (AMD EPYC).", "r²SCAN+rVV10 relaxation of a slab in our DFT code, 3 runs (96 to 256 atoms): 424 to 2,344 s each on 16 vCPUs (Intel Xeon).", "r²SCAN+rVV10 single point of a slab in our DFT code (256 atoms): 455 s on 60 vCPUs (Intel Xeon).", "r²SCAN+rVV10 single point of a slab in our DFT code, 2 runs (96 to 160 atoms): 129 to 271 s each on 16 vCPUs (Intel Xeon)."]}